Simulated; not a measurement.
{"material": "I4/mcm SrS₂(112) on P4₂/mnm GeO₂(100)", "family": "junctions of semiconductors and insulators", "design": {"substrate": "GeO2", "film": "SrS2", "fit": 1}, "method": "One abrupt interface between two stoichiometric slabs in vacuum, at 0 K, with the film strained to the substrate. Indices are on the axes of each space group's standard setting. Each crystal was relaxed beforehand in r²SCAN+rVV10 in VASP. The learned potential PET-MAD ranked its faces and endings, and with D3 chose the arrangement, and but for magnetic metals and some other magnets set the film's thinning and inner displacements and each slab's far face, which DFT holds as they are. r²SCAN+rVV10 in our DFT code (PAW, 480 eV, dipole correction) relaxed up to 6 Å on each side of the interface, and the same atoms of each slab alone, for up to three pairs of endings. The values are those of the pair with the highest work of separation less the cost of its two cuts, which is the potential's less what the bare slabs gain in DFT. Band edges are those of the unstrained bulk crystals in HSE06, plus any spin–orbit shift from r²SCAN in VASP, lined up by the atoms' potentials in each slab's middle, and followed to the interface along any field there.", "check_against_measurements": {"summary": "The valence offsets were compared with published measurements on 103 pairs, whatever face was measured, and the conduction offsets on 40, many of them derived from measured gaps. They were 0.91 and 0.93 eV off (root mean square). Half of the valence offsets were within 0.38 eV, but 19 missed by over 1 eV, and the worst by 3.9 eV. Sorted afterwards, those with a face that is said to be made neutral by a partly filled plane, or with a warning of a field, did no better than predicting no change, and those with a gap of over 6 eV were about 1.2 eV off. The work and the dipole are unchecked. About a fifth of the library was added after this comparison: most of its magnets, ordered alloys and semimetals, every crystal of over 24 atoms, and those with Pr, Nd or a noble gas.", "properties": {"valence offset": {"bar": "missed, with a mean error in a change of 0.92 eV, against a bar of 0.35 and 1.76 for predicting no change", "least_change_taken_as_resolved": "0.95 eV"}, "conduction offset": {"bar": "missed, with a mean error in a change of 0.70 eV, against a bar of 0.35 and 1.42 for predicting no change", "least_change_taken_as_resolved": "0.95 eV"}}}, "known_limit": "Our DFT code often warns that a k-mesh, which is shifted off Γ, lacks the crystal's symmetry. For 107 bulk crystals with that warning, the HSE06 gaps were within 0.1 eV of VASP's. Its effect on the slabs is untested.", "warnings": ["Nothing tests how far the two crystals would react in time, or whether this interface could be grown. Other faces, endings or oxygen contents can give very different values."], "caution": "Some of these results are doubtful; see the notes after them.", "substrate": {"formula": "GeO2", "space_group": "P4_2/mnm", "lattice_lengths_A": [4.4, 4.4, 2.875], "face": "(100)", "cells_in_the_ending": 1, "outer_planes_before_relaxing": "O, Ge at 0.9 Å, O at 1.7 Å, O at 2.2 Å", "on_the_relaxed_bare_face": "each element's outermost atom lies at a depth of 0.0 Å for O and 1.0 Å for Ge", "hse06_gap_eV": 3.75, "r2scan_rvv10_gap_without_spin_orbit_coupling_eV": 2.51, "spin_orbit_coupling_included": true, "bare_ionisation_energy_eV": 9.57, "bare_electron_affinity_eV": 5.82}, "film": {"formula": "SrS2", "space_group": "I4/mcm", "lattice_lengths_A": [6.103, 6.103, 7.635], "face": "(112)", "cells_in_the_ending": 1, "outer_planes_before_relaxing": "S, Sr₂S₂ at 0.7 Å, S at 1.4 Å, S at 2.9 Å", "on_the_relaxed_bare_face": "each element's outermost atom lies at a depth of 0.0 Å for S and 0.8 Å for Sr", "note": "The lattice lengths are the unstrained crystal's, and the bare levels the strained film's.", "hse06_gap_eV": 2.38, "r2scan_rvv10_gap_without_spin_orbit_coupling_eV": 1.68, "spin_orbit_coupling_included": true, "bare_ionisation_energy_eV": 4.4, "bare_electron_affinity_eV": 2.02}, "fit": "1 cell of SrS₂(112) on 4 of GeO₂(100), with [11-1] along [001], in 50.6 Å² and 138 atoms; the film is strained by +1.9% and −0.2% in the plane and −0.2% along its normal", "values": {"valence_offset_eV": 3.52, "conduction_offset_eV": 2.14, "work_of_separation_J_per_m2": 0.81, "shortest_distance_across_A": 2.38, "interface_dipole_eV": -1.65, "alignment": "staggered (type II), with the lower conduction edge in GeO₂ and the higher valence edge in SrS₂"}, "standard_errors": {"valence_offset_eV": 0.2, "conduction_offset_eV": 0.2, "interface_dipole_eV": 0.2}, "definitions": {"valence_offset_eV": "The film's valence edge less the substrate's.", "conduction_offset_eV": "The film's conduction edge less the substrate's.", "work_of_separation_J_per_m2": "The energy to part the interface into two relaxed slabs, with the film still strained.", "shortest_distance_across_A": "The shortest distance between an atom of the substrate and one of the film.", "interface_dipole_eV": "How far joining raises the film's levels against the substrate's, from where a common vacuum level puts them.", "standard_errors": "Rough allowances for tied endings, a field in a slab, charge in r²SCAN's bands or a semimetal's gap on the k-mesh. They aren't statistical, and leave out the method's own error."}, "search": ["the learned potential PET-MAD, with D3's dispersion, relaxed 32 placings, and has a work of separation of 0.88 J/m² for this one", "GeO₂ ends, before relaxing and in one cell of its face, in O, Ge at 0.9 Å, O at 1.7 Å, O at 2.2 Å", "SrS₂ ends, before relaxing and in one cell of its face, in S, Sr₂S₂ at 0.7 Å, S at 1.4 Å, S at 2.9 Å"], "other_endings": [], "bonding": "shortest distance across 2.38 Å (S–Ge, the film's atom first); contacts within 1.17 times their covalent radii and 0.7 Å of both atoms' shortest: S–Ge 2.0 per nm² at 2.38 Å, Sr–O 7.9 per nm² at 2.53–2.75 Å", "structure": {"cell_A": [[5.751, 0.0, 0.0], [0.0, 8.799, 0.0], [0.0, 0.0, 51.2]], "symbols": "O Ge O O Ge O O Ge O O Ge O O Ge O O Ge O O Ge O O Ge O O Ge O O Ge O O Ge O O Ge O O Ge O O Ge O O Ge O O Ge O O Ge O O Ge O O Ge O O Ge O O Ge O O Ge O O Ge O O Ge O O Ge O O Ge O O Ge O O Ge O O Ge O O Ge O O Ge O O Ge O S Sr Sr S S S S Sr Sr S S S S Sr Sr S S S S Sr Sr S S S S Sr Sr S S S S Sr Sr S S S S Sr Sr S S S", "substrate_atoms": 96, "positions_from_the_learned_potential_A": [[5.75, 1.6, 6.88], [1.44, 2.12, 7.85], [0.0, 3.2, 8.62], [1.44, 0.92, 9.23], [0.0, 0.0, 10.05], [1.44, 3.54, 10.89], [5.75, 1.34, 11.4], [1.44, 2.2, 12.25], [0.0, 3.06, 13.11], [1.44, 0.86, 13.6], [0.0, 0.0, 14.45], [1.44, 3.54, 15.31], [0.0, 1.34, 15.8], [1.44, 2.2, 16.65], [0.0, 3.06, 17.51], [1.44, 0.86, 18.0], [0.0, 0.0, 18.85], [1.43, 3.54, 19.74], [5.75, 1.33, 20.26], [1.43, 2.19, 21.07], [0.01, 3.1, 21.95], [1.44, 1.0, 22.54], [5.75, 8.76, 23.51], [1.55, 3.85, 24.23], [5.75, 6.0, 6.88], [1.44, 6.52, 7.85], [0.0, 7.6, 8.62], [1.44, 5.32, 9.23], [0.0, 4.4, 10.05], [1.44, 7.94, 10.89], [5.75, 5.74, 11.4], [1.44, 6.6, 12.25], [0.0, 7.46, 13.11], [1.44, 5.26, 13.6], [0.0, 4.4, 14.45], [1.44, 7.94, 15.31], [0.0, 5.74, 15.8], [1.44, 6.6, 16.65], [0.0, 7.46, 17.51], [1.44, 5.26, 18.0], [0.0, 4.4, 18.85], [1.43, 7.96, 19.7], [0.0, 5.75, 20.22], [1.41, 6.64, 21.03], [0.01, 7.55, 21.93], [1.43, 5.42, 22.48], [0.03, 4.34, 23.27], [1.58, 8.07, 24.21], [2.87, 1.6, 6.88], [4.31, 2.12, 7.85], [2.88, 3.2, 8.62], [4.31, 0.92, 9.23], [2.88, 0.0, 10.05], [4.31, 3.54, 10.89], [2.88, 1.34, 11.4], [4.31, 2.2, 12.25], [2.88, 3.06, 13.11], [4.31, 0.86, 13.6], [2.88, 0.0, 14.45], [4.31, 3.54, 15.31], [2.88, 1.34, 15.8], [4.31, 2.2, 16.65], [2.88, 3.06, 17.51], [4.31, 0.86, 18.0], [2.88, 0.0, 18.85], [4.32, 3.54, 19.73], [2.88, 1.32, 20.26], [4.32, 2.19, 21.07], [2.88, 3.11, 21.88], [4.29, 1.01, 22.57], [2.87, 8.72, 23.11], [4.28, 3.9, 24.24], [2.87, 6.0, 6.88], [4.31, 6.52, 7.85], [2.88, 7.6, 8.62], [4.31, 5.32, 9.23], [2.88, 4.4, 10.05], [4.31, 7.94, 10.89], [2.88, 5.74, 11.4], [4.31, 6.6, 12.25], [2.88, 7.46, 13.11], [4.31, 5.26, 13.6], [2.88, 4.4, 14.45], [4.31, 7.94, 15.31], [2.88, 5.74, 15.8], [4.31, 6.6, 16.65], [2.88, 7.46, 17.51], [4.31, 5.26, 18.0], [2.88, 4.4, 18.85], [4.32, 7.96, 19.71], [2.87, 5.73, 20.23], [4.34, 6.64, 21.04], [2.87, 7.52, 21.79], [4.34, 5.4, 22.45], [2.9, 4.41, 23.11], [4.18, 7.93, 24.09], [3.35, 1.04, 44.32], [5.22, 7.68, 43.53], [5.22, 3.2, 43.53], [2.39, 6.5, 43.63], [2.39, 4.38, 43.63], [1.73, 1.04, 42.98], [5.7, 5.44, 41.47], [2.06, 3.25, 40.78], [2.06, 7.63, 40.78], [4.95, 2.09, 40.76], [4.95, 8.78, 40.75], [4.12, 5.44, 40.06], [2.48, 1.04, 38.61], [4.57, 7.64, 37.91], [4.56, 3.24, 37.92], [1.69, 6.5, 37.92], [1.69, 4.38, 37.91], [0.9, 1.04, 37.22], [5.0, 5.44, 35.76], [1.34, 3.24, 35.06], [1.34, 7.64, 35.06], [4.22, 2.1, 35.06], [4.21, 8.78, 35.06], [3.43, 5.44, 34.36], [1.78, 1.04, 32.9], [3.86, 7.64, 32.21], [3.86, 3.24, 32.21], [0.99, 6.5, 32.21], [0.99, 4.38, 32.21], [0.2, 1.04, 31.51], [4.29, 5.46, 30.1], [0.67, 3.23, 29.42], [0.63, 7.64, 29.31], [3.52, 2.1, 29.32], [3.5, 8.79, 29.31], [2.72, 5.45, 28.69], [1.14, 1.09, 27.05], [3.12, 7.66, 26.34], [3.09, 3.33, 26.41], [0.17, 6.49, 26.62], [0.15, 4.43, 26.88], [5.35, 1.18, 25.64]], "relaxed_positions_A": [[5.75, 1.6, 6.88], [1.44, 2.12, 7.85], [0.0, 3.2, 8.62], [1.44, 0.92, 9.23], [0.0, 0.0, 10.05], [1.44, 3.54, 10.89], [5.75, 1.34, 11.4], [1.44, 2.2, 12.25], [0.0, 3.06, 13.11], [1.44, 0.86, 13.6], [0.0, 0.0, 14.45], [1.44, 3.54, 15.31], [0.0, 1.34, 15.8], [1.44, 2.2, 16.65], [0.0, 3.06, 17.51], [1.44, 0.86, 18.0], [0.0, 0.0, 18.85], [1.43, 3.53, 19.71], [5.75, 1.33, 20.24], [1.43, 2.17, 21.08], [0.0, 3.1, 21.93], [1.45, 0.98, 22.52], [5.76, 8.76, 23.54], [1.54, 3.83, 24.2], [5.75, 6.0, 6.88], [1.44, 6.52, 7.85], [0.0, 7.6, 8.62], [1.44, 5.32, 9.23], [0.0, 4.4, 10.05], [1.44, 7.94, 10.89], [5.75, 5.74, 11.4], [1.44, 6.6, 12.25], [0.0, 7.46, 13.11], [1.44, 5.26, 13.6], [0.0, 4.4, 14.45], [1.44, 7.94, 15.31], [0.0, 5.74, 15.8], [1.44, 6.6, 16.65], [0.0, 7.46, 17.51], [1.44, 5.26, 18.0], [0.0, 4.4, 18.85], [1.43, 7.95, 19.67], [0.0, 5.75, 20.19], [1.41, 6.63, 21.03], [0.01, 7.55, 21.89], [1.43, 5.4, 22.45], [0.03, 4.33, 23.29], [1.58, 8.03, 24.18], [2.87, 1.6, 6.88], [4.31, 2.12, 7.85], [2.88, 3.2, 8.62], [4.31, 0.92, 9.23], [2.88, 0.0, 10.05], [4.31, 3.54, 10.89], [2.88, 1.34, 11.4], [4.31, 2.2, 12.25], [2.88, 3.06, 13.11], [4.31, 0.86, 13.6], [2.88, 0.0, 14.45], [4.31, 3.54, 15.31], [2.88, 1.34, 15.8], [4.31, 2.2, 16.65], [2.88, 3.06, 17.51], [4.31, 0.86, 18.0], [2.88, 0.0, 18.85], [4.32, 3.53, 19.71], [2.88, 1.32, 20.23], [4.32, 2.18, 21.08], [2.88, 3.11, 21.85], [4.29, 1.0, 22.55], [2.88, 8.7, 23.11], [4.26, 3.9, 24.22], [2.87, 6.0, 6.88], [4.31, 6.52, 7.85], [2.88, 7.6, 8.62], [4.31, 5.32, 9.23], [2.88, 4.4, 10.05], [4.31, 7.94, 10.89], [2.88, 5.74, 11.4], [4.31, 6.6, 12.25], [2.88, 7.46, 13.11], [4.31, 5.26, 13.6], [2.88, 4.4, 14.45], [4.31, 7.94, 15.31], [2.88, 5.74, 15.8], [4.31, 6.6, 16.65], [2.88, 7.46, 17.51], [4.31, 5.26, 18.0], [2.88, 4.4, 18.85], [4.32, 7.94, 19.68], [2.87, 5.73, 20.2], [4.34, 6.63, 21.04], [2.87, 7.52, 21.76], [4.34, 5.38, 22.42], [2.89, 4.4, 23.1], [4.2, 7.89, 24.06], [3.32, 1.04, 44.27], [5.19, 7.68, 43.48], [5.19, 3.21, 43.48], [2.36, 6.51, 43.58], [2.36, 4.39, 43.58], [1.7, 1.05, 42.93], [5.67, 5.44, 41.42], [2.03, 3.25, 40.73], [2.03, 7.64, 40.73], [4.92, 2.1, 40.71], [4.92, 8.79, 40.71], [4.09, 5.45, 40.01], [2.45, 1.04, 38.56], [4.54, 7.64, 37.87], [4.53, 3.24, 37.87], [1.66, 6.5, 37.87], [1.66, 4.38, 37.87], [0.87, 1.05, 37.17], [4.97, 5.44, 35.71], [1.31, 3.24, 35.01], [1.31, 7.64, 35.01], [4.19, 2.11, 35.01], [4.18, 8.78, 35.01], [3.4, 5.45, 34.32], [1.75, 1.04, 32.86], [3.83, 7.64, 32.16], [3.83, 3.24, 32.16], [0.96, 6.5, 32.16], [0.95, 4.38, 32.16], [0.17, 1.05, 31.46], [4.28, 5.46, 30.05], [0.65, 3.25, 29.4], [0.59, 7.62, 29.27], [3.51, 2.11, 29.25], [3.45, 8.79, 29.22], [2.7, 5.47, 28.65], [1.13, 1.06, 26.93], [3.12, 7.62, 26.34], [3.07, 3.36, 26.44], [0.2, 6.46, 26.53], [0.14, 4.39, 26.85], [5.41, 1.31, 25.48]], "largest_force_eV_per_A": 0.035}, "notes_on_the_results": {"warnings": ["In r²SCAN's narrower gaps the two crystals' bands overlap, so charge that passes between them may make the offsets too small."]}, "run_times": ["structure search with the learned potential PET-MAD and D3 (138 atoms): 409 s on 16 vCPUs (AMD EPYC).", "r²SCAN+rVV10 potentials and edges of a bulk crystal in our DFT code, 2 runs (6 atoms): 4 to 5 s each on 16 vCPUs (AMD EPYC).", "HSE06 band edges of a bulk crystal in our DFT code, 2 runs (6 atoms): 5 to 10 s each on 16 vCPUs (AMD EPYC).", "r²SCAN+rVV10 relaxation of a slab in our DFT code, 3 runs (42 to 138 atoms): 104 to 563 s each on 16 vCPUs (AMD EPYC, Intel Xeon).", "r²SCAN+rVV10 single point of a slab in our DFT code, 3 runs (42 to 138 atoms): 26 to 225 s each on 16 vCPUs (AMD EPYC, Intel Xeon)."]}